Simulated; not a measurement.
{"series": "Adsorption of AsH3 on the bare nonpolar faces of hexagonal semiconductors", "what_changes": "the compound", "about": "These values are gathered from the members' own records, and the series may have further members that aren't given here. A pair of members is compared in the methods that have both. The methods disagree on it if two put it in opposite orders, each by more than any stated margin, and it's otherwise too close to tell if one is within that margin. Signs are counted likewise. A percentage is null where the mean size is within the margin. Agreement between methods doesn't show that they're right.", "quantities": [{"quantity": "adsorption energy, in eV", "methods_and_checks": ["Plane-wave PAW DFT, with one adsorbate in a periodic slab's cell. A learned potential proposed the poses, r²SCAN+rVV10 relaxed the best, and the other functionals took its lowest structure, which they relaxed again on metals and left as it was elsewhere, so another form may be lower in them. Each value is for the lowest structure found in which the adsorbate stays whole, counted from the clean slab and the free adsorbate, and is negative for binding. A member that reacted in every start, or in effect in its lowest structure, is missing. Reactions weren't searched for and no barrier was calculated, so a member with no remark on a lower product may be only metastable too. Members can also differ in their cell, as each one's coverage shows, and unlike surfaces in their slab's thickness and in how fully they're ended."], "members": [{"member": "bare AlN(10-10)", "note": "1.1 per nm²; As bonded to the surface's Al at 2.61 Å; the search also met a lower product of a reaction, at -2.13 eV in r²SCAN+rVV10; its class is unchecked against measurements", "r²SCAN+rVV10": -0.95, "rev-vdW-DF2": -0.84, "RPBE-D3": -0.89, "HSE06-D3": -1.14, "ωB97M-V": -0.94}, {"member": "bare GaN(10-10)", "note": "1.0 per nm²; As bonded to the surface's Ga at 2.60 Å; its class is unchecked against measurements", "r²SCAN+rVV10": -0.88, "rev-vdW-DF2": -0.74, "RPBE-D3": -0.76, "HSE06-D3": -1.01, "ωB97M-V": -0.86}, {"member": "bare wurtzite ZnO(10-10)", "note": "0.7 per nm²; As bonded to the surface's Zn at 2.50 Å; its class is unchecked against measurements", "r²SCAN+rVV10": -0.88, "rev-vdW-DF2": -0.75, "RPBE-D3": -0.83, "HSE06-D3": -0.94, "ωB97M-V": -0.84}], "agreement": {"margin": 0.05, "all methods": {"on_each_member's_sign": {"agree": 3, "disagree": 0}, "on_each_pair's_order": {"agree": 2, "disagree": 1}}, "rev-vdW-DF2 against r²SCAN+rVV10": {"on_each_member's_sign": {"agree": 3, "disagree": 0}, "on_each_pair's_order": {"agree": 2, "disagree": 0, "too_close_to_tell": 1}, "mean_difference": 0.127, "mean_absolute_difference_as_percent_of_the_mean_size": 14.0, "mean_absolute_difference_in_changes_between_members_as_percent_of_their_mean_size": null}, "RPBE-D3 against r²SCAN+rVV10": {"on_each_member's_sign": {"agree": 3, "disagree": 0}, "on_each_pair's_order": {"agree": 2, "disagree": 0, "too_close_to_tell": 1}, "mean_difference": 0.0767, "mean_absolute_difference_as_percent_of_the_mean_size": 8.5, "mean_absolute_difference_in_changes_between_members_as_percent_of_their_mean_size": null}, "HSE06-D3 against r²SCAN+rVV10": {"on_each_member's_sign": {"agree": 3, "disagree": 0}, "on_each_pair's_order": {"agree": 2, "disagree": 0, "too_close_to_tell": 1}, "mean_difference": -0.127, "mean_absolute_difference_as_percent_of_the_mean_size": 14.0, "mean_absolute_difference_in_changes_between_members_as_percent_of_their_mean_size": null}, "ωB97M-V against r²SCAN+rVV10": {"on_each_member's_sign": {"agree": 3, "disagree": 0}, "on_each_pair's_order": {"agree": 2, "disagree": 0, "too_close_to_tell": 1}, "mean_difference": 0.0233, "mean_absolute_difference_as_percent_of_the_mean_size": 2.6, "mean_absolute_difference_in_changes_between_members_as_percent_of_their_mean_size": null}}}]}